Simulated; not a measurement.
{"series": "OH replaced by X (4.7 per nm², or 1 for each (1×1) cell of the unreconstructed face), on hydroxylated rutile SnO₂(110), with 4.7 terminal OH and 4.7 bridging OH per nm²", "what_changes": "the halogen X", "about": "These values are gathered from the members' own records, and the series may have further members that aren't given here. A pair of members is compared in the methods that have both. The methods disagree on it if two put it in opposite orders, each by more than any stated margin, and it's otherwise too close to tell if one is within that margin. Signs are counted likewise. A percentage is null where the mean size is within the margin. Agreement between methods doesn't show that they're right.", "quantities": [{"quantity": "the mean energy of OH(surface) + HX(g) → X(surface) + H₂O(g), in eV", "methods_and_checks": ["r²SCAN+rVV10, on the lowest structures that a search on learned potentials and DFT's relaxations found. A mean or a change counts from the starting surface. RPBE, rev-vdW-DF2 and HSE06 are single points on the r²SCAN+rVV10 structures and lattice, and of those only rev-vdW-DF2 has dispersion. The cell keeps the untreated lattice, so a modified layer can be strained. Energies have no zero-point, thermal or spin–orbit terms, and none is a barrier. These values haven't been checked against measurements."], "members": [{"member": "F", "note": "The added atoms lie on the surface, and break none of its back bonds.", "r²SCAN+rVV10": -0.23, "RPBE": -0.31, "rev-vdW-DF2": -0.19, "HSE06": -0.25}, {"member": "Cl", "note": "The added atoms lie on the surface, and break none of its back bonds.", "r²SCAN+rVV10": -0.28, "RPBE": -0.19, "rev-vdW-DF2": -0.25, "HSE06": -0.29}, {"member": "Br", "note": "The added atoms lie on the surface, and break none of its back bonds. Its own record lists a doubt.", "r²SCAN+rVV10": -0.28, "RPBE": -0.15, "rev-vdW-DF2": -0.27, "HSE06": -0.27}], "agreement": {"margin": 0.03, "all methods": {"on_each_member's_sign": {"agree": 3, "disagree": 0}, "on_each_pair's_order": {"agree": 0, "disagree": 2, "too_close_to_tell": 1}}, "RPBE against r²SCAN+rVV10": {"on_each_member's_sign": {"agree": 3, "disagree": 0}, "on_each_pair's_order": {"agree": 0, "disagree": 2, "too_close_to_tell": 1}, "mean_difference": 0.0467, "mean_absolute_difference_as_percent_of_the_mean_size": 38.0, "mean_absolute_difference_in_changes_between_members_as_percent_of_their_mean_size": 420.0}, "rev-vdW-DF2 against r²SCAN+rVV10": {"on_each_member's_sign": {"agree": 3, "disagree": 0}, "on_each_pair's_order": {"agree": 2, "disagree": 0, "too_close_to_tell": 1}, "mean_difference": 0.0267, "mean_absolute_difference_as_percent_of_the_mean_size": 10.1, "mean_absolute_difference_in_changes_between_members_as_percent_of_their_mean_size": 60.0}, "HSE06 against r²SCAN+rVV10": {"on_each_member's_sign": {"agree": 3, "disagree": 0}, "on_each_pair's_order": {"agree": 1, "disagree": 0, "too_close_to_tell": 2}, "mean_difference": -0.00667, "mean_absolute_difference_as_percent_of_the_mean_size": 5.1, "mean_absolute_difference_in_changes_between_members_as_percent_of_their_mean_size": 60.0}}}, {"quantity": "the rise of the vacuum level over the slab's inside, in eV", "methods_and_checks": ["r²SCAN+rVV10, on the lowest structures that a search on learned potentials and DFT's relaxations found. A mean or a change counts from the starting surface. RPBE, rev-vdW-DF2 and HSE06 are single points on the r²SCAN+rVV10 structures and lattice, and of those only rev-vdW-DF2 has dispersion. The cell keeps the untreated lattice, so a modified layer can be strained. Energies have no zero-point, thermal or spin–orbit terms, and none is a barrier. These values haven't been checked against measurements."], "members": [{"member": "F", "r²SCAN+rVV10": 1.14, "RPBE": 1.11, "rev-vdW-DF2": 1.12, "HSE06": 1.16}, {"member": "Cl", "r²SCAN+rVV10": 0.83, "RPBE": 0.82, "rev-vdW-DF2": 0.76, "HSE06": 0.81}, {"member": "Br", "note": "Its own record lists a doubt.", "r²SCAN+rVV10": 0.64, "RPBE": 0.25, "rev-vdW-DF2": 0.03, "HSE06": 0.62}], "agreement": {"margin": 0.03, "all methods": {"on_each_member's_sign": {"agree": 2, "disagree": 0, "too_close_to_tell": 1}, "on_each_pair's_order": {"agree": 3, "disagree": 0}}, "RPBE against r²SCAN+rVV10": {"on_each_member's_sign": {"agree": 3, "disagree": 0}, "on_each_pair's_order": {"agree": 3, "disagree": 0}, "mean_difference": -0.143, "mean_absolute_difference_as_percent_of_the_mean_size": 16.5, "mean_absolute_difference_in_changes_between_members_as_percent_of_their_mean_size": 76.0}, "rev-vdW-DF2 against r²SCAN+rVV10": {"on_each_member's_sign": {"agree": 2, "disagree": 0, "too_close_to_tell": 1}, "on_each_pair's_order": {"agree": 3, "disagree": 0}, "mean_difference": -0.233, "mean_absolute_difference_as_percent_of_the_mean_size": 26.8, "mean_absolute_difference_in_changes_between_members_as_percent_of_their_mean_size": 118.0}, "HSE06 against r²SCAN+rVV10": {"on_each_member's_sign": {"agree": 3, "disagree": 0}, "on_each_pair's_order": {"agree": 3, "disagree": 0}, "mean_difference": -0.00667, "mean_absolute_difference_as_percent_of_the_mean_size": 2.3, "mean_absolute_difference_in_changes_between_members_as_percent_of_their_mean_size": 8.0}}}, {"quantity": "the energy to take off SnX₄(g), in eV", "methods_and_checks": ["r²SCAN+rVV10. Each value is one local removal from the lowest structure that a search found, with ligands from within 5 Å. What stays behind was only relaxed, so a value is an upper bound, and can jump by several eV between members with the atom that was within reach and how well its hole heals. All the methods share those structures, so their agreement doesn't make such a jump a trend in etching. None has been checked against a measurement. RPBE, rev-vdW-DF2 and HSE06 are single points on the r²SCAN+rVV10 structures and lattice, and of those only rev-vdW-DF2 has dispersion. The cell keeps the untreated lattice, so a modified layer can be strained. Energies have no zero-point, thermal or spin–orbit terms, and none is a barrier."], "members": [{"member": "F", "note": "Bonds cut: 6 Sn–O and 4 Sn–F. It had none of its 4 ligands, and took 4 from other atoms.", "r²SCAN+rVV10": 8.97, "RPBE": 5.19, "rev-vdW-DF2": 7.57, "HSE06": 7.49}, {"member": "Cl", "note": "Bonds cut: 6 Sn–O and 4 Sn–Cl. It had none of its 4 ligands, and took 4 from other atoms.", "r²SCAN+rVV10": 7.19, "RPBE": 2.8, "rev-vdW-DF2": 5.86, "HSE06": 5.45}, {"member": "Br", "note": "Bonds cut: 6 Sn–O and 4 Sn–Br. It had none of its 4 ligands, and took 4 from other atoms. Its own record lists a doubt.", "r²SCAN+rVV10": 6.22, "RPBE": 1.61, "rev-vdW-DF2": 4.97, "HSE06": 4.36}], "agreement": {"margin": 0.03, "all methods": {"on_each_member's_sign": {"agree": 3, "disagree": 0}, "on_each_pair's_order": {"agree": 3, "disagree": 0}}, "RPBE against r²SCAN+rVV10": {"on_each_member's_sign": {"agree": 3, "disagree": 0}, "on_each_pair's_order": {"agree": 3, "disagree": 0}, "mean_difference": -4.26, "mean_absolute_difference_as_percent_of_the_mean_size": 57.1, "mean_absolute_difference_in_changes_between_members_as_percent_of_their_mean_size": 30.2}, "rev-vdW-DF2 against r²SCAN+rVV10": {"on_each_member's_sign": {"agree": 3, "disagree": 0}, "on_each_pair's_order": {"agree": 3, "disagree": 0}, "mean_difference": -1.33, "mean_absolute_difference_as_percent_of_the_mean_size": 17.8, "mean_absolute_difference_in_changes_between_members_as_percent_of_their_mean_size": 5.5}, "HSE06 against r²SCAN+rVV10": {"on_each_member's_sign": {"agree": 3, "disagree": 0}, "on_each_pair's_order": {"agree": 3, "disagree": 0}, "mean_difference": -1.69, "mean_absolute_difference_as_percent_of_the_mean_size": 22.7, "mean_absolute_difference_in_changes_between_members_as_percent_of_their_mean_size": 13.8}}}]}